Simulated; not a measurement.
{"material": "Pnma LaAsTe(001) on R-3 MgTiO₃(0001)", "family": "junctions of semiconductors and insulators", "design": {"substrate": "MgTiO3", "film": "LaAsTe", "fit": 1}, "method": "One abrupt interface between two stoichiometric slabs in vacuum, at 0 K, with the film strained to the substrate. Indices are on the axes of each space group's standard setting. Each crystal was relaxed beforehand in r²SCAN+rVV10 in VASP. The learned potential PET-MAD ranked its faces and endings, and with D3 chose the arrangement, and but for magnetic metals and some other magnets set the film's thinning and inner displacements and each slab's far face, which DFT holds as they are. r²SCAN+rVV10 in our DFT code (PAW, 480 eV, dipole correction) relaxed up to 6 Å on each side of the interface, and the same atoms of each slab alone, for up to three pairs of endings. The values are those of the pair with the highest work of separation less the cost of its two cuts, which is the potential's less what the bare slabs gain in DFT. Band edges are those of the unstrained bulk crystals in HSE06, plus any spin–orbit shift from r²SCAN in VASP, lined up by the atoms' potentials in each slab's middle, and followed to the interface along any field there.", "check_against_measurements": {"summary": "The valence offsets were compared with published measurements on 103 pairs, whatever face was measured, and the conduction offsets on 40, many of them derived from measured gaps. They were 0.91 and 0.93 eV off (root mean square). Half of the valence offsets were within 0.38 eV, but 19 missed by over 1 eV, and the worst by 3.9 eV. Sorted afterwards, those with a face that is said to be made neutral by a partly filled plane, or with a warning of a field, did no better than predicting no change, and those with a gap of over 6 eV were about 1.2 eV off. The work and the dipole are unchecked. About a fifth of the library was added after this comparison: most of its magnets, ordered alloys and semimetals, every crystal of over 24 atoms, and those with Pr, Nd or a noble gas.", "properties": {"valence offset": {"bar": "missed, with a mean error in a change of 0.92 eV, against a bar of 0.35 and 1.76 for predicting no change", "least_change_taken_as_resolved": "0.95 eV"}, "conduction offset": {"bar": "missed, with a mean error in a change of 0.70 eV, against a bar of 0.35 and 1.42 for predicting no change", "least_change_taken_as_resolved": "0.95 eV"}}}, "known_limit": "Our DFT code often warns that a k-mesh, which is shifted off Γ, lacks the crystal's symmetry. For 107 bulk crystals with that warning, the HSE06 gaps were within 0.1 eV of VASP's. Its effect on the slabs is untested.", "warnings": ["Spin–orbit coupling may close or invert LaAsTe's gap, which these edges don't allow for, so they may be out by a few tenths of an eV.", "Nothing tests how far the two crystals would react in time, or whether this interface could be grown. Other faces, endings or oxygen contents can give very different values."], "caution": "Some of these results are doubtful; see the notes after them.", "substrate": {"formula": "MgTiO3", "space_group": "R-3", "lattice_lengths_A": [5.045, 5.045, 13.805], "face": "(0001)", "cells_in_the_ending": 1, "outer_planes_before_relaxing": "Mg, O₃ at 0.9 Å, Ti at 1.7 Å, Ti at 2.3 Å", "on_the_relaxed_bare_face": "each element's outermost atom lies at a depth of 0.0 Å for Mg, 0.4 Å for O and 1.2 Å for Ti", "hse06_gap_eV": 5.27, "r2scan_rvv10_gap_without_spin_orbit_coupling_eV": 4.02, "spin_orbit_coupling_included": false, "bare_ionisation_energy_eV": 7.35, "bare_electron_affinity_eV": 2.08}, "film": {"formula": "LaAsTe", "space_group": "Pnma", "lattice_lengths_A": [7.898, 4.183, 10.36], "face": "(001)", "cells_in_the_ending": 1, "outer_planes_before_relaxing": "LaTe, As at 1.2 Å, As at 2.0 Å", "on_the_relaxed_bare_face": "each element's outermost atom lies at a depth of 0.0 Å for Te, 0.5 Å for La and 1.2 Å for As", "note": "The lattice lengths are the unstrained crystal's, and the bare levels the strained film's.", "hse06_gap_eV": 0.46, "r2scan_rvv10_gap_without_spin_orbit_coupling_eV": 0.27, "spin_orbit_coupling_included": true, "bare_ionisation_energy_eV": 4.1, "bare_electron_affinity_eV": 3.65}, "fit": "2 cells of LaAsTe(001) on 3 of MgTiO₃(0001), with [1-10] along [10-10], in 66.1 Å² and 180 atoms; the film is strained by +4.4% and −4.2% in the plane and +0.3% along its normal", "values": {"valence_offset_eV": 4.55, "conduction_offset_eV": -0.27, "work_of_separation_J_per_m2": 1.02, "shortest_distance_across_A": 2.58, "interface_dipole_eV": 1.3, "alignment": "straddling (type I), with the lower conduction edge in LaAsTe and the higher valence edge in LaAsTe"}, "standard_errors": {}, "definitions": {"valence_offset_eV": "The film's valence edge less the substrate's.", "conduction_offset_eV": "The film's conduction edge less the substrate's.", "work_of_separation_J_per_m2": "The energy to part the interface into two relaxed slabs, with the film still strained.", "shortest_distance_across_A": "The shortest distance between an atom of the substrate and one of the film.", "interface_dipole_eV": "How far joining raises the film's levels against the substrate's, from where a common vacuum level puts them."}, "search": ["the learned potential PET-MAD, with D3's dispersion, relaxed 32 placings, and has a work of separation of 1.21 J/m² for this one", "MgTiO₃ ends, before relaxing and in one cell of its face, in Mg, O₃ at 0.9 Å, Ti at 1.7 Å, Ti at 2.3 Å", "LaAsTe ends, before relaxing and in one cell of its face, in LaTe, As at 1.2 Å, As at 2.0 Å"], "other_endings": [], "bonding": "shortest distance across 2.58 Å (Te–Mg, the film's atom first); contacts within 1.17 times their covalent radii and 0.7 Å of both atoms' shortest: Te–Mg 3.0 per nm² at 2.58–2.85 Å, La–O 9.1 per nm² at 2.62–3.13 Å, As–Mg 1.5 per nm² at 2.99 Å", "structure": {"cell_A": [[0.0, 8.738, 0.0], [-7.567, -4.369, 0.0], [0.0, 0.0, 57.6]], "symbols": "Mg O O O Ti Ti O O O Mg Mg O O O Ti Ti O O O Mg Mg O O O Ti Ti O O O Mg Mg O O O Ti Ti O O O Mg Mg O O O Ti Ti O O O Mg Mg O O O Ti Ti O O O Mg Mg O O O Ti Ti O O O Mg Mg O O O Ti Ti O O O Mg Mg O O O Ti Ti O O O Mg Mg O O O Ti Ti O O O Mg Mg O O O Ti Ti O O O Mg Mg O O O Ti Ti O O O Mg La Te As As Te La La Te As As Te La La Te As As Te La La Te As As Te La La Te As As Te La La Te As As Te La La Te As As Te La La Te As As Te La La Te As As Te La La Te As As Te La", "substrate_atoms": 120, "positions_from_the_learned_potential_A": [[-5.05, -0.0, 7.28], [-3.41, 2.73, 7.61], [-0.98, 1.59, 7.61], [-3.18, 0.05, 7.61], [-5.05, 2.91, 8.44], [-2.53, 1.46, 8.95], [-4.2, 1.59, 9.81], [-6.61, 2.84, 9.81], [-4.32, 4.31, 9.81], [-2.52, 4.37, 10.76], [-5.04, 2.91, 11.3], [-0.84, 1.29, 12.23], [-3.51, 0.08, 12.23], [-3.22, 2.99, 12.23], [-2.52, 1.46, 13.03], [-2.52, 4.37, 13.64], [-1.68, 0.17, 14.44], [-4.06, 1.37, 14.44], [-1.83, 2.83, 14.44], [-5.04, 2.91, 15.34], [-2.52, 1.46, 15.93], [-5.89, 4.2, 16.83], [-3.51, 3.0, 16.83], [-5.74, 1.54, 16.83], [-5.04, 0.0, 17.63], [-5.04, 2.91, 18.24], [-6.73, 3.08, 19.05], [-4.06, 4.28, 19.05], [-4.35, 1.37, 19.05], [-2.51, 1.45, 19.93], [-5.05, 0.01, 20.49], [-3.34, 2.88, 21.55], [-0.98, 1.57, 21.44], [-3.24, 0.08, 21.47], [-5.05, 2.91, 22.36], [-2.44, 1.45, 22.86], [-4.16, 1.6, 23.68], [-6.61, 2.84, 23.84], [-4.36, 4.28, 23.74], [-2.56, 4.42, 22.93], [-0.0, -0.0, 7.28], [-5.94, -1.64, 7.61], [-3.5, 5.96, 7.61], [-5.71, 4.42, 7.61], [-0.0, 2.91, 8.44], [-5.05, -2.91, 8.95], [-6.72, -2.78, 9.81], [-1.57, 2.84, 9.81], [-6.85, -0.06, 9.81], [-5.05, 0.0, 10.76], [-0.0, 2.91, 11.3], [-3.36, 5.66, 12.23], [-6.03, 4.45, 12.23], [-5.74, -1.37, 12.23], [-5.04, 5.82, 13.03], [-5.04, -0.0, 13.64], [-4.2, 4.53, 14.44], [-6.58, -3.0, 14.44], [-4.35, -1.54, 14.44], [-0.0, 2.91, 15.34], [-5.04, 5.82, 15.93], [-0.84, 4.2, 16.83], [-6.03, -1.37, 16.83], [-0.7, 1.54, 16.83], [-7.57, 4.37, 17.63], [-0.0, 2.91, 18.24], [-1.68, 3.08, 19.05], [-6.58, -0.08, 19.05], [-6.87, -2.99, 19.05], [-5.05, 5.82, 19.95], [-0.01, 0.0, 20.53], [-5.86, -1.6, 21.47], [-3.39, 5.75, 21.55], [-5.74, 4.42, 21.48], [-7.55, -1.44, 22.32], [-5.1, 5.78, 22.86], [-6.72, -2.75, 23.62], [-1.57, 2.88, 23.6], [-6.95, 0.01, 23.65], [-5.05, -0.09, 24.0], [-2.53, 4.37, 7.28], [-0.89, 7.1, 7.61], [-6.02, 1.59, 7.61], [-0.66, 4.42, 7.61], [-2.53, -1.46, 8.44], [-0.0, 5.82, 8.95], [-1.67, 5.96, 9.81], [-4.09, -1.53, 9.81], [-1.8, -0.06, 9.81], [-0.0, 0.0, 10.76], [-2.52, -1.46, 11.3], [-5.89, 1.29, 12.23], [-0.98, 4.45, 12.23], [-0.7, 7.36, 12.23], [-7.57, 1.46, 13.03], [-0.0, 8.74, 13.64], [-6.73, 0.17, 14.44], [-1.54, 5.74, 14.44], [-6.87, 2.83, 14.44], [-2.52, 7.28, 15.34], [-7.57, 1.46, 15.93], [-3.36, -0.17, 16.83], [-0.98, 7.37, 16.83], [-3.22, 5.91, 16.83], [-2.52, 4.37, 17.63], [-2.52, 7.28, 18.24], [-4.2, -1.29, 19.05], [-1.54, -0.08, 19.05], [-1.83, 5.74, 19.05], [-0.01, 5.83, 19.94], [-2.51, 4.37, 20.35], [-0.83, 7.11, 21.47], [-6.0, 1.54, 21.51], [-0.82, 4.45, 21.51], [-2.54, -1.4, 22.36], [-0.0, 5.95, 22.84], [-1.59, 5.91, 23.76], [-4.04, -1.62, 23.56], [-1.73, -0.08, 23.56], [-0.04, 0.14, 24.61], [-4.95, -1.31, 49.74], [-4.13, 1.63, 50.32], [-7.22, 2.66, 49.05], [-2.21, 7.04, 48.2], [-5.37, -0.59, 46.77], [-4.64, 2.52, 46.99], [-2.71, -0.8, 44.94], [-7.19, 2.58, 44.9], [-4.12, 1.56, 43.72], [-5.32, -0.6, 42.92], [-2.24, 7.12, 41.74], [-6.73, 1.77, 41.71], [-4.84, -1.5, 39.74], [-4.14, 1.66, 39.7], [-7.21, 2.68, 38.52], [-2.23, 7.02, 37.73], [-5.3, -0.69, 36.55], [-4.6, 2.47, 36.5], [-2.71, -0.8, 34.55], [-7.19, 2.58, 34.5], [-4.12, 1.56, 33.32], [-5.32, -0.6, 32.53], [-2.24, 7.12, 31.35], [-6.73, 1.77, 31.31], [-4.82, -1.52, 29.39], [-4.17, 1.73, 29.33], [-7.28, 2.69, 27.99], [-2.28, 7.11, 27.25], [-5.4, -0.37, 26.56], [-4.65, 2.74, 25.92], [-1.17, 0.87, 49.74], [-0.35, 3.81, 50.32], [-3.44, 4.85, 49.05], [-5.99, 4.86, 48.2], [-1.58, 1.6, 46.77], [-0.85, 4.7, 46.99], [-6.49, -2.99, 44.94], [-3.41, 4.77, 44.9], [-0.34, 3.74, 43.72], [-1.53, 1.59, 42.92], [-6.03, 4.93, 41.74], [-2.94, 3.96, 41.71], [-1.05, 0.68, 39.74], [-0.35, 3.84, 39.7], [-3.43, 4.87, 38.52], [-6.01, 4.84, 37.73], [-1.52, 1.49, 36.55], [-0.82, 4.66, 36.5], [-6.49, -2.99, 34.55], [-3.41, 4.77, 34.5], [-0.34, 3.74, 33.32], [-1.53, 1.59, 32.53], [-6.03, 4.93, 31.35], [-2.94, 3.96, 31.31], [-1.08, 0.69, 29.38], [-0.39, 3.89, 29.33], [-3.37, 4.9, 27.97], [-6.23, 4.94, 27.24], [-1.66, 1.66, 26.42], [-0.83, 4.69, 25.95]], "relaxed_positions_A": [[-5.05, -0.0, 7.28], [-3.41, 2.73, 7.61], [-0.98, 1.59, 7.61], [-3.18, 0.05, 7.61], [-5.05, 2.91, 8.44], [-2.53, 1.46, 8.95], [-4.2, 1.59, 9.81], [-6.61, 2.84, 9.81], [-4.32, 4.31, 9.81], [-2.52, 4.37, 10.76], [-5.04, 2.91, 11.3], [-0.84, 1.29, 12.23], [-3.51, 0.08, 12.23], [-3.22, 2.99, 12.23], [-2.52, 1.46, 13.03], [-2.52, 4.37, 13.64], [-1.68, 0.17, 14.44], [-4.06, 1.37, 14.44], [-1.83, 2.83, 14.44], [-5.04, 2.91, 15.34], [-2.52, 1.46, 15.93], [-5.89, 4.2, 16.83], [-3.51, 3.0, 16.83], [-5.74, 1.54, 16.83], [-5.04, 0.0, 17.63], [-5.04, 2.91, 18.24], [-6.73, 3.08, 19.05], [-4.06, 4.28, 19.05], [-4.35, 1.37, 19.05], [-2.51, 1.45, 19.98], [-5.05, 0.0, 20.53], [-3.34, 2.87, 21.55], [-0.98, 1.57, 21.44], [-3.23, 0.08, 21.47], [-5.05, 2.91, 22.39], [-2.44, 1.45, 22.89], [-4.16, 1.6, 23.69], [-6.6, 2.84, 23.84], [-4.36, 4.28, 23.74], [-2.55, 4.42, 22.95], [-0.0, -0.0, 7.28], [-5.94, -1.64, 7.61], [-3.5, 5.96, 7.61], [-5.71, 4.42, 7.61], [-0.0, 2.91, 8.44], [-5.05, -2.91, 8.95], [-6.72, -2.78, 9.81], [-1.57, 2.84, 9.81], [-6.85, -0.06, 9.81], [-5.05, 0.0, 10.76], [-0.0, 2.91, 11.3], [-3.36, 5.66, 12.23], [-6.03, 4.45, 12.23], [-5.74, -1.37, 12.23], [-5.04, 5.82, 13.03], [-5.04, 0.0, 13.64], [-4.2, 4.53, 14.44], [-6.58, -3.0, 14.44], [-4.35, -1.54, 14.44], [0.0, 2.91, 15.34], [-5.04, 5.82, 15.93], [-0.84, 4.2, 16.83], [-6.03, -1.37, 16.83], [-0.7, 1.54, 16.83], [-7.57, 4.37, 17.63], [0.0, 2.91, 18.24], [-1.68, 3.08, 19.05], [-6.58, -0.08, 19.05], [-6.87, -2.99, 19.05], [-5.04, 5.82, 19.99], [-0.0, 0.0, 20.57], [-5.87, -1.61, 21.46], [-3.39, 5.76, 21.55], [-5.73, 4.42, 21.48], [-7.55, -1.45, 22.35], [-5.09, 5.78, 22.88], [-6.73, -2.77, 23.62], [-1.56, 2.88, 23.61], [-6.91, -0.0, 23.63], [-5.03, -0.1, 24.07], [-2.53, 4.37, 7.28], [-0.89, 7.1, 7.61], [-6.02, 1.59, 7.61], [-0.66, 4.42, 7.61], [-2.53, -1.46, 8.44], [-0.0, 5.82, 8.95], [-1.67, 5.96, 9.81], [-4.09, -1.53, 9.81], [-1.8, -0.06, 9.81], [-0.0, 0.0, 10.76], [-2.52, -1.46, 11.3], [-5.89, 1.29, 12.23], [-0.98, 4.45, 12.23], [-0.7, 7.36, 12.23], [-7.57, 1.46, 13.03], [0.0, 8.74, 13.64], [-6.73, 0.17, 14.44], [-1.54, 5.74, 14.44], [-6.87, 2.83, 14.44], [-2.52, 7.28, 15.34], [-7.57, 1.46, 15.93], [-3.36, -0.17, 16.83], [-0.98, 7.37, 16.83], [-3.22, 5.91, 16.83], [-2.52, 4.37, 17.63], [-2.52, 7.28, 18.24], [-4.2, -1.29, 19.05], [-1.54, -0.08, 19.05], [-1.83, 5.74, 19.05], [-0.01, 5.83, 19.99], [-2.51, 4.36, 20.37], [-0.83, 7.11, 21.47], [-6.0, 1.55, 21.5], [-0.82, 4.45, 21.5], [-2.53, -1.4, 22.38], [0.01, 5.94, 22.87], [-1.6, 5.92, 23.76], [-4.04, -1.62, 23.55], [-1.72, -0.08, 23.56], [-0.03, 0.14, 24.67], [-5.01, -1.27, 49.78], [-4.19, 1.68, 50.35], [-7.28, 2.71, 49.09], [-2.26, 7.09, 48.24], [-5.42, -0.54, 46.8], [-4.69, 2.56, 47.03], [-2.76, -0.76, 44.98], [-7.25, 2.63, 44.93], [-4.17, 1.6, 43.75], [-5.37, -0.55, 42.96], [-2.3, 7.16, 41.78], [-6.78, 1.82, 41.74], [-4.89, -1.46, 39.78], [-4.19, 1.71, 39.74], [-7.27, 2.73, 38.56], [-2.28, 7.07, 37.77], [-5.36, -0.65, 36.58], [-4.66, 2.52, 36.54], [-2.76, -0.76, 34.58], [-7.25, 2.63, 34.54], [-4.17, 1.6, 33.36], [-5.37, -0.55, 32.57], [-2.3, 7.16, 31.39], [-6.78, 1.82, 31.35], [-4.87, -1.46, 29.46], [-4.22, 1.78, 29.35], [-7.29, 2.71, 28.06], [-2.3, 7.18, 27.29], [-5.44, -0.41, 26.6], [-4.68, 2.7, 26.02], [-1.22, 0.92, 49.78], [-0.4, 3.86, 50.35], [-3.49, 4.89, 49.09], [-6.05, 4.9, 48.24], [-1.64, 1.64, 46.8], [-0.91, 4.75, 47.03], [-6.55, -2.94, 44.98], [-3.47, 4.81, 44.93], [-0.39, 3.79, 43.75], [-1.59, 1.63, 42.96], [-6.08, 4.98, 41.78], [-3.0, 4.0, 41.74], [-1.11, 0.72, 39.78], [-0.41, 3.89, 39.74], [-3.48, 4.91, 38.56], [-6.06, 4.88, 37.77], [-1.57, 1.54, 36.58], [-0.87, 4.7, 36.54], [-6.55, -2.94, 34.58], [-3.47, 4.81, 34.54], [-0.39, 3.79, 33.36], [-1.59, 1.63, 32.57], [-6.08, 4.98, 31.39], [-3.0, 4.0, 31.35], [-1.13, 0.73, 29.43], [-0.45, 3.95, 29.35], [-3.43, 4.92, 28.03], [-6.24, 4.99, 27.29], [-1.67, 1.65, 26.45], [-0.87, 4.72, 26.03]], "largest_force_eV_per_A": 0.02}, "notes_on_the_results": {"warnings": ["The joined cell has rearranged, moving an atom of Mg in MgTiO₃ by 1.6 Å, and another search could end elsewhere.", "Alone, the slab of MgTiO₃ has rearranged, moving an atom of Mg by 1.3 Å, much as in the joined cell. Its bare levels are that slab's, and the work is measured against it."]}, "run_times": ["structure search with the learned potential PET-MAD and D3 (180 atoms): 236 s on 16 vCPUs (Intel Xeon).", "r²SCAN+rVV10 potentials and edges of a bulk crystal in our DFT code, 2 runs (10 to 12 atoms): 5 to 10 s each on 16 vCPUs (AMD EPYC, Intel Xeon).", "HSE06 band edges of a bulk crystal in our DFT code, 2 runs (10 to 12 atoms): 7 to 24 s each on 16 vCPUs (AMD EPYC).", "r²SCAN+rVV10 relaxation of a slab in our DFT code, 3 runs (60 to 180 atoms): 81 to 476 s each on 16 vCPUs (AMD EPYC, Intel Xeon).", "r²SCAN+rVV10 single point of a slab in our DFT code, 3 runs (60 to 180 atoms): 110 to 693 s each on 16 vCPUs (AMD EPYC)."]}